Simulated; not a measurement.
{"formula": "Ga4AlSb5", "space_group": "R3m", "property": "lattice thermal conductivity", "of": {"temperature_K": 300}, "method": {"name": "the phonons' Boltzmann equation with three-phonon, four-phonon and isotope scattering, and wave-like tunnelling between branches, on forces from r²SCAN+rVV10", "program": "The DFT code, phono3py 4.13 and FourPhonon 1.3, with our own scripts for the force constants", "known_error": "In our test of r²SCAN near 300 K on 44 crystals that are bonded in three dimensions, it lay typically 13% above single crystals' measured values and 50% above polycrystals', and one in ten was off by a factor of 2."}, "notes": ["Ga and Al are ordered here on sites with like surroundings, over which a real sample may mix them at random. The conductivity is the ordered model's. Scattering by disorder is left out, so the disordered alloy's may be several times lower, above all where it mixes unlike masses.", "The conductivity is a mean over directions, for the perfect lattice as it is at 0 K, whether or not that survives to this temperature.", "The force constants were fitted to the forces in 142 randomly displaced supercells, with Born charges found by perturbation theory with r²SCAN.", "The strongest bonds set the cubic forces' share, which says little of a loosely held atom.", "The carriers' medians are weighted by the heat that each mode carries, and that of the free path needn't be the product of the other two. These medians follow whichever modes still carry the heat, so more scattering can raise them.", "Branches are counted from the lowest at each wavevector.", "The phonons' mesh has 867 wavevectors, and a listed mode's share of the heat is that of all its equivalent wavevectors together. The modes nearest Γ also stand for the longer waves that the mesh misses, so their shares, and those of the lowest frequencies, depend on the mesh. The four-phonon rates are sampled at random, so the lifetime and share of a mode that is scattered mostly that way can be far off.", "The grains' walls are taken to scatter every phonon. The values by axis within one grain have the bulk crystal's tunnelling.", "An element's sites are numbered in the order in which the structure lists them.", "Wavevectors q are in the reciprocal axes of the conventional cell.", "The values leave out spin–orbit coupling.", "The remaining notes are on the crystal's structure and ground state.", "Without spin–orbit coupling, a narrow gap in r²SCAN+rVV10 of a compound of Sb, Te, Hg or Tl can be too wide as well as too narrow.", "With spin–orbit coupling a gap in r²SCAN+rVV10 is usually too narrow, so it needn't be nearer the real one than the gap without."], "structure": {"cell": {"a": 4.325, "c": 52.961}, "sites": [["Ga", "3a", 0, 0, 0], ["Ga", "3a", 0, 0, 0.2004], ["Ga", "3a", 0, 0, 0.3998], ["Ga", "3a", 0, 0, 0.6002], ["Al", "3a", 0, 0, 0.8], ["Sb", "3a", 0, 0, 0.0499], ["Sb", "3a", 0, 0, 0.2503], ["Sb", "3a", 0, 0, 0.4498], ["Sb", "3a", 0, 0, 0.6501], ["Sb", "3a", 0, 0, 0.8504]], "relaxed_in": "r²SCAN+rVV10", "starting_structure": "a guess, made by putting other elements into another crystal's structure, and relaxing or resizing it with learned potentials"}, "values": {"conductivity_W_per_m_K": 31, "conductivity_by_axis_W_per_m_K": {"a": 34, "b": 34, "c": 26}, "isotopically_pure_conductivity_W_per_m_K": 32, "conductivity_in_100_nm_grains_W_per_m_K": 9.0, "conductivity_by_axis_within_one_100_nm_grain_W_per_m_K": {"a": 10, "b": 10, "c": 6.1}, "frequency_below_which_heat_is_carried_in_100_nm_grains_cm-1": {"50%": 60, "90%": 116}, "percent_of_heat_by_the_lowest_three_branches_in_100_nm_grains": 32, "lattice_thermal_diffusivity_mm2_per_s": 23, "isochoric_heat_capacity_MJ_per_m3_K": 1.37, "heat_carriers": {"median_free_path_nm": 590, "median_speed_km_per_s": 2.2, "median_lifetime_ps": 280, "percent_of_heat_capacity_that_carries_half_the_heat": 1.1}, "frequency_below_which_heat_is_carried_cm-1": {"50%": 37, "90%": 77}, "percent_of_heat_by_frequency_cm-1": {"0 to 20": 8, "20 to 40": 48, "40 to 60": 24, "60 to 80": 10, "80 to 100": 4, "100 to 120": 3, "over 120": 3}, "percent_of_heat_by_branch": {"1": 19, "2": 22, "3": 15, "4": 8, "5": 12, "6": 4, "7 to 30": 21}, "modes_that_carry_the_most_heat": [{"branch": 5, "at": "q = (0, 1/17, 1)", "equivalent_wavevectors": 6, "frequency_cm-1": 36, "speed_km_per_s": 4.1, "lifetime_ps": 490, "percent_of_heat": 4.4}, {"branch": 3, "at": "q = (1/17, 0, 0)", "equivalent_wavevectors": 6, "frequency_cm-1": 24, "speed_km_per_s": 4.5, "lifetime_ps": 430, "percent_of_heat": 4.4}, {"branch": 5, "at": "q = (0, 0, 1)", "equivalent_wavevectors": 2, "frequency_cm-1": 29, "speed_km_per_s": 4.5, "lifetime_ps": 650, "percent_of_heat": 3.4}, {"branch": 1, "at": "q = (1/17, 0, 0)", "equivalent_wavevectors": 6, "frequency_cm-1": 12, "speed_km_per_s": 2.4, "lifetime_ps": 890, "percent_of_heat": 2.5}, {"branch": 3, "at": "q = (1/17, 1/17, 0)", "equivalent_wavevectors": 6, "frequency_cm-1": 39, "speed_km_per_s": 4.0, "lifetime_ps": 330, "percent_of_heat": 2.2}, {"branch": 2, "at": "q = (1/17, 0, 0)", "equivalent_wavevectors": 6, "frequency_cm-1": 13, "speed_km_per_s": 2.5, "lifetime_ps": 680, "percent_of_heat": 2.2}, {"branch": 2, "at": "q = (2/17, 1/17, 0)", "equivalent_wavevectors": 12, "frequency_cm-1": 36, "speed_km_per_s": 2.6, "lifetime_ps": 440, "percent_of_heat": 2.2}, {"branch": 2, "at": "q = (1/17, 2/17, 1)", "equivalent_wavevectors": 12, "frequency_cm-1": 34, "speed_km_per_s": 2.4, "lifetime_ps": 480, "percent_of_heat": 1.9}], "heat_capacity_weighted_anharmonic_linewidth_percent_of_frequency": 0.45, "cubic_forces_at_classical_thermal_displacements_percent_of_harmonic": 17, "four_phonon_percent_of_heat_carrying_phonons_scattering": 22, "tunnelling_percent_of_conductivity": 0}, "ground_state": {"method": "r²SCAN+rVV10", "program": "dft", "energy_above_hull_meV_per_atom": 1, "magnetic_order": "none"}, "notes_on_the_results": {"notes": ["The conductivity would be 34% higher without four-phonon scattering, and 1% higher in the relaxation-time approximation.", "Our own correction for the longest sound waves, which phono3py's mesh samples poorly, gives 11% of the conductivity.", "By the fitted force constants, the lowest optical mode at Γ is 34 cm⁻¹, moving the atoms mostly perpendicular to c, with 63% of its kinetic energy on Sb (25% on Sb1 and 20% on Sb5) and 37% on Ga (15% on Ga3 and 13% on Ga2); and the lowest mode of the waves that double the cell, at q = (0, 0, 3/2), is 20 cm⁻¹, moving the atoms mostly perpendicular to c, with 64% of its kinetic energy on Sb (25% on Sb4 and 20% on Sb1) and 35% on Ga (15% on Ga1 and 11% on Ga3). Under 40 cm⁻¹ the fit can be off by tens of cm⁻¹, and can hide a weak instability.", "A separate calculation of its harmonic spectrum, by frozen waves, found no imaginary mode at its own wavevectors."]}, "run_times": {"this_property": ["Drawing of randomly displaced supercells: 1 s on 4 vCPUs (Intel Xeon).", "r²SCAN+rVV10 single point, 146 runs: from 8 s (30 atoms, 8 k-points) to 52 s (50 atoms, 24 k-points) on 16 vCPUs, summing to 34 min.", "r²SCAN DFPT permittivity and Born charges with their ground state (10 atoms, 169 k-points, further k-points of its own for the field's response): 2.5 min on 16 vCPUs (AMD EPYC).", "phono3py and FourPhonon, phonon Boltzmann transport with three-phonon scattering and randomly sampled four-phonon processes, after a fit of force constants to given forces (10 atoms, 867 three-phonon q-points): 2.7 min on 16 vCPUs (Intel Xeon).", "Together these used 10 vCPU-hours."]}}